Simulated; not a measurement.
{"property": "how strain changes a point defect's energies", "host": "monoclinic HfO2", "formula": "HfO2", "defect": "F on a site of O paired with Y on a site of Hf", "symbol": "F_O–Y_Hf", "method": "Plane-wave PAW DFT, in a supercell of 144 sites with one k-point away from Γ, Gaussian smearing of 0.01 eV and no symmetry, at 0 K and without vibrations, dispersion or spin–orbit coupling. Each charge starts from its own lowest site, structure and spin, which a search of many sites, rebonded shapes and random moves had found in r²SCAN and HSE06, without strain and with an older build. HSE06 relaxed the atoms to 0.005 eV/Å without strain, and to 0.01 at each strain of the series. DD-r²SCAN, r²SCAN and HSEsol each moved the atoms again, without strain. Each method has its own lattice and elastic constants, and its cutoff's middle is 510 eV in HSE06, 570 eV in DD-r²SCAN, 570 eV in r²SCAN and 570 eV in HSEsol. DD-r²SCAN is a dielectric-dependent global hybrid on r²SCAN, whose 22.0% of exact exchange is the inverse of r²SCAN's optical permittivity. Each relaxed cell was searched for lower electronic states, with an open shell's net spin held. A strained one starts from the unstrained structure and magnetic order, so another form may come lower under strain. Dipoles come from the stress less the perfect supercell's, averaged over the defect's own symmetry. Charged formation energies have Kumagai and Oba's correction, with r²SCAN's static permittivity and its slope in the strain. Their dipoles take the band edge's own slope, in place of the program's estimated offset.", "known_error": "Against measurements, and as a share of their mean size, HSE06 missed the volumes of 12 dopants in Si, Ge, GaAs and diamond by 20% on average, the pressure shifts of 16 levels in Si, Ge, GaAs and InP by 19%, and the traceless dipoles of 6 defects in Si and diamond by 26%, with every clear sign right. Most of those levels' shifts are largely the band's own. No other host was checked, and so no oxide or nitride.", "definitions": "Strain and stress are positive in tension. The conventional cell's a lies along x and its b in the plane of x and y, and tensors are listed as xx, yy, zz, yz, xz and xy. The elastic dipole is minus the formation energy's slope in the strain, with the atoms' chemical potentials fixed. The relaxation volume is that energy's slope in the pressure, where 1 Å³ is 6.24 meV/GPa. It's the crystal's change of volume at a fixed number of sites. An atom's listed neighbours are only its nearest, and may leave out bonds that are over about a tenth longer. A charged defect's values depend on where its electrons go, and have the Fermi level tied to the valence band's top unless they name the conduction band. Where a strain splits either edge, dipoles and slopes take its mean, while the series takes the highest valence state and the lowest conduction one. Under biaxial strain the crystal is a film on the named plane with a free face, and under uniaxial stress a bar along the named direction with free sides, both by linear elasticity. The values hold only for the printed form and its copies under the host's symmetry. Any form on an unlike site or along an unlike bond wasn't strained, though it can lie close in energy and have slopes of the other sign.", "notes": ["All the methods share a supercell and k-point that needn't have the host's symmetry. Where an unpaired electron has nearly equal orbitals to choose from, that can pick one or turn the dipole.", "r²SCAN has no value for the charge +1, since a carrier spread over the supercell."], "host_crystal": {"space_group": "P2_1/c", "a_b_c_Å": {"HSE06": [5.127, 5.174, 5.302], "DD-r²SCAN": [5.102, 5.164, 5.274], "r²SCAN": [5.113, 5.182, 5.295], "HSEsol": [5.083, 5.153, 5.247]}, "β_in_HSE06_degrees": 99.6, "volume_per_atom_Å3": {"HSE06": 11.56, "DD-r²SCAN": 11.42, "r²SCAN": 11.53, "HSEsol": 11.3}, "bulk_modulus_GPa": {"HSE06": 209, "DD-r²SCAN": 202, "r²SCAN": 195, "HSEsol": 197}, "elastic_constants_in_HSE06_GPa": {"C11": 358, "C12": 180, "C13": 107, "C15": 45, "C22": 421, "C23": 174, "C25": -9, "C33": 305, "C35": 2, "C44": 97, "C46": -11, "C55": 101, "C66": 141}, "band_gap_eV": {"HSE06": 5.72, "DD-r²SCAN": 6.59, "r²SCAN": 4.59, "HSEsol": 5.64}, "gap_under_pressure_meV_per_GPa": {"HSE06": 0.4, "DD-r²SCAN": 7.8, "r²SCAN": 5.4, "HSEsol": 11.3}, "dipole_to_add_per_unit_charge_for_the_conduction_band_in_HSE06_eV": [0.9, 1.7, -2.1, 0.0, -2.7, 0.0]}, "states": [{"charge": 1, "net_spin_μB": 1, "structure_in_HSE06": {"point_group_within_0.04_Å": "1", "in_words": "One Y has 6 O at 2.15 to 2.40 Å and 1 F at 2.22 Å, and lies on a site of Hf, which in the perfect crystal has 7 neighbours at a mean 2.15 Å. One F has 1 Hf at 2.11 Å, 1 Y at 2.22 Å, 1 Hf at 2.26 Å and 1 O at 2.49 Å, and lies on a site of O, which in the perfect crystal has 3 neighbours at a mean 2.08 Å. The largest moments, in μB, are 0.69 on O.", "nearest_atoms_Å": ["Y -0.64 -0.85 0.33", "F 0.65 0.83 -0.35", "Hf 2.43 1.93 -0.08", "O 1.24 -1.83 0.70", "O -1.33 -2.29 -1.14", "O -1.75 -2.33 1.58", "Hf -0.19 1.48 -2.35", "O -2.18 0.42 1.42", "O -1.69 0.36 -1.34", "O 0.28 0.08 2.34", "O 1.57 2.51 -1.95"]}, "Bader_charges_and_volumes_in_HSE06": "Y +2.28 e and 11.5 Å³; F -0.81 e and 11.6 Å³; the perfect host's Hf +2.77 e and 9.8 Å³; the perfect host's O -1.39 e and 12.5 Å³", "elastic_dipole_eV": {"HSE06": [8.8, 10.2, 8.3, -0.9, 1.8, 0.6], "DD-r²SCAN": [8.5, 11.5, 7.6, -0.5, 2.1, -0.2], "HSEsol": [7.8, 8.9, 5.6, -1.5, 2.3, 1.3]}, "relaxation_volume_Å3": {"HSE06": 6.4, "DD-r²SCAN": 6.1, "HSEsol": 4.9}, "relaxation_volume_with_the_Fermi_level_at_the_conduction_band_Å3": {"HSE06": 6.5, "DD-r²SCAN": 7.3, "HSEsol": 6.7}, "slopes_of_the_formation_energy": {"meV_per_%_of_biaxial_strain": {"(0 0 1)": {"HSE06": -107, "DD-r²SCAN": -122, "HSEsol": -109}}, "meV_per_%_of_strain_under_uniaxial_stress": {"[1 0 0]": {"HSE06": -29, "DD-r²SCAN": -23, "HSEsol": -26}}}}, {"charge": 0, "net_spin_μB": 0, "structure_in_HSE06": {"point_group_within_0.1_Å": "1", "in_words": "One Y has 6 O at 2.15 to 2.33 Å and 1 F at 2.24 Å, and lies on a site of Hf, which in the perfect crystal has 7 neighbours at a mean 2.15 Å. One F has 2 Hf at 2.11 to 2.24 Å, 1 Y at 2.24 Å and 1 O at 2.48 Å, and lies on a site of O, which in the perfect crystal has 3 neighbours at a mean 2.08 Å.", "nearest_atoms_Å": ["Y -0.65 -0.84 0.36", "F 0.66 0.82 -0.38", "Hf 2.43 1.92 -0.09", "O 1.24 -1.83 0.65", "O -1.33 -2.30 -1.15", "O -1.77 -2.36 1.58", "Hf -0.19 1.47 -2.36", "O 0.20 -0.03 2.28", "O -2.25 0.42 1.38", "O -1.69 0.35 -1.35", "O 1.57 2.51 -1.96"]}, "Bader_charges_and_volumes_in_HSE06": "Y +2.27 e and 11.4 Å³; F -0.82 e and 11.5 Å³", "elastic_dipole_eV": {"HSE06": [9.7, 9.1, 7.6, -0.6, 1.6, 2.9], "DD-r²SCAN": [10.0, 9.5, 7.8, -0.6, 1.7, 2.9], "r²SCAN": [9.8, 9.3, 7.7, -0.5, 1.7, 2.8], "HSEsol": [9.6, 9.0, 7.5, -0.6, 1.7, 2.8]}, "relaxation_volume_Å3": {"HSE06": 6.4, "DD-r²SCAN": 6.7, "r²SCAN": 6.8, "HSEsol": 6.5}, "slopes_of_the_formation_energy": {"meV_per_%_of_biaxial_strain": {"(0 0 1)": {"HSE06": -112, "DD-r²SCAN": -116, "r²SCAN": -113, "HSEsol": -110}}, "meV_per_%_of_strain_under_uniaxial_stress": {"[1 0 0]": {"HSE06": -45, "DD-r²SCAN": -47, "r²SCAN": -46, "HSEsol": -45}}}}, {"charge": -1, "net_spin_μB": 1, "structure_in_HSE06": {"point_group_within_0.04_Å": "1", "in_words": "One Y has 6 O at 2.15 to 2.33 Å and 1 F at 2.24 Å, and lies on a site of Hf, which in the perfect crystal has 7 neighbours at a mean 2.15 Å. One F has 2 Hf at 2.16 to 2.22 Å, 1 Y at 2.24 Å and 2 O at 2.48 to 2.58 Å, and lies on a site of O, which in the perfect crystal has 3 neighbours at a mean 2.08 Å. The largest moments, in μB, are 0.32 on Hf.", "nearest_atoms_Å": ["Y -0.64 -0.85 0.36", "F 0.64 0.83 -0.38", "O 1.25 -1.85 0.65", "Hf 2.45 1.99 -0.12", "O -1.33 -2.32 -1.15", "Hf -0.19 1.45 -2.35", "O -1.77 -2.38 1.57", "O 0.20 -0.05 2.29", "O -2.25 0.39 1.38", "O -1.69 0.33 -1.35", "O 1.57 2.48 -1.97"]}, "Bader_charges_and_volumes_in_HSE06": "Y +2.27 e and 11.4 Å³; F -0.82 e and 11.6 Å³", "elastic_dipole_eV": {"HSE06": [14.4, 8.8, 8.8, 0.3, -1.5, 0.7], "DD-r²SCAN": [15.6, 9.1, 10.9, 0.5, -1.8, 0.5], "r²SCAN": [14.6, 9.1, 9.7, 0.3, -1.4, 0.9], "HSEsol": [15.2, 8.7, 10.6, 0.4, -1.7, 0.8]}, "relaxation_volume_Å3": {"HSE06": 8.7, "DD-r²SCAN": 10.5, "r²SCAN": 9.9, "HSEsol": 10.5}, "relaxation_volume_with_the_Fermi_level_at_the_conduction_band_Å3": {"HSE06": 8.6, "DD-r²SCAN": 9.2, "r²SCAN": 9.0, "HSEsol": 8.7}, "slopes_of_the_formation_energy": {"meV_per_%_of_biaxial_strain": {"(0 0 1)": {"HSE06": -156, "DD-r²SCAN": -148, "r²SCAN": -149, "HSEsol": -143}}, "meV_per_%_of_strain_under_uniaxial_stress": {"[1 0 0]": {"HSE06": -106, "DD-r²SCAN": -121, "r²SCAN": -109, "HSEsol": -119}}}}], "levels": [{"transition": "(+1/0)", "above_the_valence_band_eV": {"HSE06": 0.25, "DD-r²SCAN": 0.71, "HSEsol": 0.22}, "growth_of_its_distance_from_the_valence_band_meV_per_GPa": {"HSE06": 0, "DD-r²SCAN": 4, "HSEsol": 10}, "growth_of_its_distance_from_the_conduction_band_meV_per_GPa": {"HSE06": 0, "DD-r²SCAN": 4, "HSEsol": 2}}, {"transition": "(0/-1)", "notes": ["In r²SCAN and HSEsol it lies outside the gap."], "above_the_valence_band_eV": {"HSE06": 5.64, "DD-r²SCAN": 6.2, "r²SCAN": 4.79, "HSEsol": 5.66}, "growth_of_its_distance_from_the_valence_band_meV_per_GPa": {"HSE06": 14, "DD-r²SCAN": 24, "r²SCAN": 19, "HSEsol": 25}, "growth_of_its_distance_from_the_conduction_band_meV_per_GPa": {"HSE06": -14, "DD-r²SCAN": -16, "r²SCAN": -14, "HSEsol": -14}}], "agreement_of_the_methods": "Each of the defect's volumes and slopes has 3 to 4 methods. Of the 15 that aren't close to zero, they differ on the sign of 1 (the shift of (+1/0) from the valence band), and their range is a median 13% of the largest size. They differ on the order of the charges' volumes.", "series_in_HSE06": {"hydrostatic_pressure": {"volume_change_%": [-1.5, 0.0, 1.5], "pressure_GPa": [3.05, 0.0, -3.16], "band_gap_eV": [5.732, 5.718, 5.723], "charge_+1": {"change_in_formation_energy_meV": [109, 0, -136], "the_same_at_the_conduction_band_meV": [122, 0, -131], "mean_distance_from_Y_to_its_6_nearest_O_Å": [2.247, 2.257, 2.268], "mean_distance_from_F_to_its_2_nearest_Hf_Å": [2.178, 2.187, 2.197]}, "charge_0": {"change_in_formation_energy_meV": [125, 0, -129], "mean_distance_from_Y_to_its_6_nearest_O_Å": [2.235, 2.245, 2.256], "mean_distance_from_F_to_its_2_nearest_Hf_Å": [2.171, 2.177, 2.186]}, "charge_-1": {"change_in_formation_energy_meV": [181, 0, -162], "mean_distance_from_Y_to_its_6_nearest_O_Å": [2.236, 2.246, 2.257], "mean_distance_from_F_to_its_2_nearest_Hf_Å": [2.184, 2.192, 2.201]}, "(+1/0)_above_the_valence_band_eV": [0.261, 0.245, 0.252], "(0/-1)_above_the_valence_band_eV": [5.698, 5.642, 5.609]}, "biaxial_strain_on_(0 0 1)": {"strain_%": [-2.0, -1.0, 0.0, 1.0, 2.0], "stress_GPa": [-8.91, -4.41, 0.0, 4.24, 8.28], "volume_change_per_unit_strain": 1.08, "band_gap_eV": [5.882, 5.782, 5.718, 5.67, 5.63], "rise_of_the_valence_top_beyond_its_mean_slope_meV": [-37, -8, 0, -7, -28], "charge_+1": {"change_in_formation_energy_meV": [179, 99, 0, -113, -240], "the_same_at_the_conduction_band_meV": [343, 162, 0, -162, -329], "mean_distance_from_Y_to_its_6_nearest_O_Å": [2.244, 2.25, 2.257, 2.264, 2.271], "mean_distance_from_F_to_its_2_nearest_Hf_Å": [2.176, 2.181, 2.187, 2.194, 2.202]}, "charge_0": {"change_in_formation_energy_meV": [215, 110, 0, -111, -221], "mean_distance_from_Y_to_its_6_nearest_O_Å": [2.232, 2.238, 2.245, 2.252, 2.259], "mean_distance_from_F_to_its_2_nearest_Hf_Å": [2.17, 2.173, 2.177, 2.181, 2.185]}, "charge_-1": {"change_in_formation_energy_meV": [322, 158, 0, -155, -308], "mean_distance_from_Y_to_its_6_nearest_O_Å": [2.233, 2.24, 2.246, 2.253, 2.26], "mean_distance_from_F_to_its_2_nearest_Hf_Å": [2.185, 2.188, 2.192, 2.195, 2.198]}, "(+1/0)_above_the_valence_band_eV": [0.281, 0.256, 0.245, 0.248, 0.264], "(0/-1)_above_the_valence_band_eV": [5.75, 5.69, 5.642, 5.598, 5.556]}, "uniaxial_stress_along_[1 0 0]": {"strain_%": [-1.0, 0.0, 1.0], "stress_GPa": [-2.48, 0.0, 2.59], "volume_change_per_unit_strain": 0.49, "band_gap_eV": [5.737, 5.718, 5.7], "charge_+1": {"change_in_formation_energy_meV": [24, 0, -35], "the_same_at_the_conduction_band_meV": [43, 0, -53], "mean_distance_from_Y_to_its_6_nearest_O_Å": [2.255, 2.257, 2.26], "mean_distance_from_F_to_its_2_nearest_Hf_Å": [2.187, 2.187, 2.187]}, "charge_0": {"change_in_formation_energy_meV": [43, 0, -48], "mean_distance_from_Y_to_its_6_nearest_O_Å": [2.243, 2.245, 2.247], "mean_distance_from_F_to_its_2_nearest_Hf_Å": [2.177, 2.177, 2.178]}, "charge_-1": {"change_in_formation_energy_meV": [106, 0, -106], "mean_distance_from_Y_to_its_6_nearest_O_Å": [2.244, 2.246, 2.249], "mean_distance_from_F_to_its_2_nearest_Hf_Å": [2.191, 2.192, 2.193]}, "(+1/0)_above_the_valence_band_eV": [0.264, 0.245, 0.232], "(0/-1)_above_the_valence_band_eV": [5.705, 5.642, 5.584]}}, "run_times": ["HSE06 relaxation and search for lower states of the perfect supercell, in the DFT code (144 atoms): 42 s on one H200.", "HSE06 relaxation and search for lower states, in the DFT code, 3 runs (144 atoms): 42 to 48 s each on one H100.", "HSE06 relaxations and searches for lower states under strain of the perfect supercell, in the DFT code, 2 runs (144 atoms): 76 to 92 s each on one H200.", "HSE06 relaxations and searches for lower states under strain of the perfect supercell, in the DFT code (144 atoms): 138 s on one H100.", "HSE06 relaxations and searches for lower states under strain, in the DFT code, 3 runs (144 atoms): 262 to 378 s each on one H100.", "DD-r²SCAN relaxation and search for lower states of the perfect supercell, in the DFT code (144 atoms): 56 s on one H200.", "DD-r²SCAN relaxation and search for lower states, in the DFT code, 3 runs (144 atoms): 56 to 82 s each on one H100.", "r²SCAN relaxation and search for lower states of the perfect supercell, in the DFT code (144 atoms): 178 s on 16 vCPUs (AMD EPYC).", "r²SCAN relaxation and search for lower states, in the DFT code, 3 runs (144 atoms): 382 to 511 s each on 16 vCPUs (AMD EPYC 9755, Intel Xeon 6975P-C, Intel Xeon Platinum 8259CL).", "HSEsol relaxation and search for lower states of the perfect supercell, in the DFT code (144 atoms): 58 s on one H100.", "HSEsol relaxation and search for lower states, in the DFT code, 3 runs (144 atoms): 57 to 70 s each on one H100."]}